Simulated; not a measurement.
{"series": "Ordered monolayers: R = 1H,1H,2H,2H-perfluorodecyl; bare Nb(110); 3.26 molecules per nm²", "what_changes": "the head", "about": "These values are gathered from the members' own records, and the series may have further members that aren't given here. A pair of members is compared in the methods that have both. The methods disagree on it if two put it in opposite orders, each by more than any stated margin, and it's otherwise too close to tell if one is within that margin. Signs are counted likewise. A percentage is null where the mean size is within the margin. Agreement between methods doesn't show that they're right.", "quantities": [{"quantity": "the energy of the equation, per molecule, in eV", "methods_and_checks": ["Plane-wave PAW DFT in VASP 6.6.1, at 0 K with no vibrations. rev-vdW-DF2 relaxed the structures, and r²SCAN+rVV10, optB88-vdW and BEEF-vdW are single points on those. These calculations missed our marks against measured monolayers, as their changes of work function are off by 69 to 87%, mostly too negative, and their energies are unchecked. A second, harder search of 55 random layers found a packing over 0.1 eV lower for 3 of them, by up to 0.3 eV (16%). It moved their changes of work function, which depend strongly on the packing, by about 0.14 eV (12%) on average, and by up to 1.6 eV."], "members": [{"member": "R–COOH → RCOO* + ½ H₂", "note": "A carboxylate has bent over, and binds through its carbon too, with two single C–O bonds. Its dipole is unlike the upright form's.", "rev-vdW-DF2": -3.98, "r²SCAN+rVV10": -4.45, "optB88-vdW": -4.52, "BEEF-vdW": -3.7}, {"member": "R–NH₂ → RNH₂*", "rev-vdW-DF2": -1.63, "r²SCAN+rVV10": -1.85, "optB88-vdW": -2.09, "BEEF-vdW": -1.59}, {"member": "R–PO(OH)₂ → RPO₃H* + ½ H₂", "rev-vdW-DF2": -3.84, "r²SCAN+rVV10": -4.27, "optB88-vdW": -4.38, "BEEF-vdW": -3.62}, {"member": "R–SH → RS* + ½ H₂", "rev-vdW-DF2": -3.36, "r²SCAN+rVV10": -3.83, "optB88-vdW": -3.79, "BEEF-vdW": -3.25}], "agreement": {"margin": 0.1, "all methods": {"on_each_member's_sign": {"agree": 4, "disagree": 0}, "on_each_pair's_order": {"agree": 5, "disagree": 0, "too_close_to_tell": 1}}, "r²SCAN+rVV10 against rev-vdW-DF2": {"on_each_member's_sign": {"agree": 4, "disagree": 0}, "on_each_pair's_order": {"agree": 6, "disagree": 0}, "mean_difference": -0.398, "mean_absolute_difference_as_percent_of_the_mean_size": 12.4, "mean_absolute_difference_in_changes_between_members_as_percent_of_their_mean_size": 10.5}, "optB88-vdW against rev-vdW-DF2": {"on_each_member's_sign": {"agree": 4, "disagree": 0}, "on_each_pair's_order": {"agree": 6, "disagree": 0}, "mean_difference": -0.492, "mean_absolute_difference_as_percent_of_the_mean_size": 15.4, "mean_absolute_difference_in_changes_between_members_as_percent_of_their_mean_size": 5.4}, "BEEF-vdW against rev-vdW-DF2": {"on_each_member's_sign": {"agree": 4, "disagree": 0}, "on_each_pair's_order": {"agree": 5, "disagree": 0, "too_close_to_tell": 1}, "mean_difference": 0.162, "mean_absolute_difference_as_percent_of_the_mean_size": 5.1, "mean_absolute_difference_in_changes_between_members_as_percent_of_their_mean_size": 11.0}}}, {"quantity": "the change of work function, in eV", "methods_and_checks": ["Plane-wave PAW DFT in VASP 6.6.1, at 0 K with no vibrations. rev-vdW-DF2 relaxed the structures, and r²SCAN+rVV10, optB88-vdW and BEEF-vdW are single points on those. These calculations missed our marks against measured monolayers, as their changes of work function are off by 69 to 87%, mostly too negative, and their energies are unchecked. A second, harder search of 55 random layers found a packing over 0.1 eV lower for 3 of them, by up to 0.3 eV (16%). It moved their changes of work function, which depend strongly on the packing, by about 0.14 eV (12%) on average, and by up to 1.6 eV."], "members": [{"member": "R–COOH → RCOO* + ½ H₂", "note": "A carboxylate has bent over, and binds through its carbon too, with two single C–O bonds. Its dipole is unlike the upright form's.", "rev-vdW-DF2": 0.7, "r²SCAN+rVV10": 0.58, "optB88-vdW": 0.76, "BEEF-vdW": 0.84}, {"member": "R–NH₂ → RNH₂*", "rev-vdW-DF2": -1.29, "r²SCAN+rVV10": -1.43, "optB88-vdW": -1.28, "BEEF-vdW": -1.18}, {"member": "R–PO(OH)₂ → RPO₃H* + ½ H₂", "rev-vdW-DF2": -0.87, "r²SCAN+rVV10": -1.03, "optB88-vdW": -0.83, "BEEF-vdW": -0.75}, {"member": "R–SH → RS* + ½ H₂", "rev-vdW-DF2": 0.11, "r²SCAN+rVV10": 0.0, "optB88-vdW": 0.14, "BEEF-vdW": 0.23}], "agreement": {"margin": 0.3, "all methods": {"on_each_member's_sign": {"agree": 3, "disagree": 0, "too_close_to_tell": 1}, "on_each_pair's_order": {"agree": 6, "disagree": 0}}, "r²SCAN+rVV10 against rev-vdW-DF2": {"on_each_member's_sign": {"agree": 3, "disagree": 0, "too_close_to_tell": 1}, "on_each_pair's_order": {"agree": 6, "disagree": 0}, "mean_difference": -0.132, "mean_absolute_difference_as_percent_of_the_mean_size": 17.8, "mean_absolute_difference_in_changes_between_members_as_percent_of_their_mean_size": 2.4}, "optB88-vdW against rev-vdW-DF2": {"on_each_member's_sign": {"agree": 3, "disagree": 0, "too_close_to_tell": 1}, "on_each_pair's_order": {"agree": 6, "disagree": 0}, "mean_difference": 0.035, "mean_absolute_difference_as_percent_of_the_mean_size": 4.7, "mean_absolute_difference_in_changes_between_members_as_percent_of_their_mean_size": 2.3}, "BEEF-vdW against rev-vdW-DF2": {"on_each_member's_sign": {"agree": 3, "disagree": 0, "too_close_to_tell": 1}, "on_each_pair's_order": {"agree": 6, "disagree": 0}, "mean_difference": 0.123, "mean_absolute_difference_as_percent_of_the_mean_size": 16.5, "mean_absolute_difference_in_changes_between_members_as_percent_of_their_mean_size": 1.3}}}]}